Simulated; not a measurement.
{"formula": "Fr6I2Br3", "space_group": "C2/m", "property": "magnetic ground state among collinear orders", "method": {"name": "r²SCAN+rVV10", "program": "dft", "known_error": "On oxides and halides that come out as metals without a U in our tests, it told rightly whether a magnet has a net moment or is an antiferromagnet in 25 of 44, and gave moments to 32 of 38 that have no magnetic order."}, "notes": ["The values with spin–orbit coupling rest on a further run, with no atom moved and the spins started along c. All the others leave it out.", "The polarisation is averaged over about 0.1 eV.", "Nearly all the compounds of Fr from which the hull is built are copies of like elements' compounds, so a missing competing phase is likelier than usual.", "Without a U, r²SCAN+rVV10 can turn an insulating oxide or halide with moments into a metal.", "r²SCAN+rVV10 can give a metal moments that are too large, or that the real one lacks, and can choose the wrong order."], "caution": "Some of these results are doubtful; see the notes after them.", "values": {"magnetic_order": "ferromagnetic", "kind_of_order_is_decided_in_this_method": true, "net_moment_μB_per_formula_unit": 0.93, "magnetisation_T": 0.017, "with_spin_orbit": {"net_spin_moment_μB_per_formula_unit": 0.94}, "without_it_on_the_same_k_points": {"net_spin_moment_μB_per_formula_unit": 0.94}, "list_of_orders": [{"order": "parallel spins", "energy_meV_per_magnetic_atom": 0}, {"order": "no moments", "energy_meV_per_magnetic_atom": 13.7}]}, "structure": {"cell": {"a": 9.275, "b": 16.046, "c": 9.25, "beta": 109.64}, "sites": [["Fr", "4i", 0.2629, 0, 0.2676], ["Fr", "8j", 0.2499, 0.1629, 0.7367], ["I", "4g", 0, 0.1654, 0], ["Br", "2c", 0, 0, 0.5], ["Br", "4h", 0, 0.329, 0.5]], "relaxed_in": "r²SCAN+rVV10", "starting_structure": "a guess, made by putting other elements into another crystal's structure, with its cell estimated from like compounds, by learned potentials and a fit to DFT's volumes"}, "ground_state": {"method": "r²SCAN+rVV10", "program": "dft", "energy_above_hull_meV_per_atom": 74}, "notes_on_the_results": {"notes": ["By their coarse meshes of k-points, the list's energies can be several meV off.", "The moment lies between the atoms.", "This is the lowest state found from seven collinear starts. The list's distances and energies, per Fr or I atom, are from rougher runs with fewer k-points, on the structure relaxed from parallel spins. With the two compared states relaxed and with the full k-points, the best other state lies 13.8 meV per Fr or I atom higher. Most of the moment lies outside the spheres of the atoms that count as magnetic, so these energies aren't couplings between those atoms' spins.", "The majority spin has a gap of 0.76 eV, with the Fermi level within 0.05 eV of its lower edge."]}}